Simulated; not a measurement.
{"material": "P-4m2 HgCdTe₂(001) [zincblende (100)] on Fm-3m Mg₂Ge(110)", "family": "junctions of semiconductors and insulators", "design": {"substrate": "Mg2Ge", "film": "HgCdTe2", "fit": 1}, "method": "One abrupt interface between two stoichiometric slabs in vacuum, at 0 K, with the film strained to the substrate. Indices are on the axes of each space group's standard setting. Each crystal was relaxed beforehand in r²SCAN+rVV10 in VASP. The learned potential PET-MAD ranked its faces and endings, and with D3 chose the arrangement, and but for magnetic metals and some other magnets set the film's thinning and inner displacements and each slab's far face, which DFT holds as they are. r²SCAN+rVV10 in our DFT code (PAW, 480 eV, dipole correction) relaxed up to 6 Å on each side of the interface, and the same atoms of each slab alone, for up to three pairs of endings. The values are those of the pair with the highest work of separation less the cost of its two cuts, which is the potential's less what the bare slabs gain in DFT. Band edges are those of the unstrained bulk crystals in HSE06, plus any spin–orbit shift from r²SCAN in VASP, lined up by the atoms' potentials in each slab's middle, and followed to the interface along any field there.", "check_against_measurements": {"summary": "The valence offsets were compared with published measurements on 103 pairs, whatever face was measured, and the conduction offsets on 40, many of them derived from measured gaps. They were 0.91 and 0.93 eV off (root mean square). Half of the valence offsets were within 0.38 eV, but 19 missed by over 1 eV, and the worst by 3.9 eV. Sorted afterwards, those with a face that is said to be made neutral by a partly filled plane, or with a warning of a field, did no better than predicting no change, and those with a gap of over 6 eV were about 1.2 eV off. The work and the dipole are unchecked. About a fifth of the library was added after this comparison: most of its magnets, ordered alloys and semimetals, every crystal of over 24 atoms, and those with Pr, Nd or a noble gas.", "properties": {"valence offset": {"bar": "missed, with a mean error in a change of 0.92 eV, against a bar of 0.35 and 1.76 for predicting no change", "least_change_taken_as_resolved": "0.95 eV"}, "conduction offset": {"bar": "missed, with a mean error in a change of 0.70 eV, against a bar of 0.35 and 1.42 for predicting no change", "least_change_taken_as_resolved": "0.95 eV"}}}, "warnings": ["Spin–orbit coupling may close or invert HgCdTe₂'s gap, which these edges don't allow for, so they may be out by a few tenths of an eV.", "Under this face, HgCdTe₂'s ordered cell has planes with unlike shares of Hg and Cd, where a random alloy's are alike. So its bare levels and the values belong to this ordering and ending, and needn't be the alloy's.", "HgCdTe₂ is a small ordered cell, which stands for a crystal whose mixed atoms are usually disordered. Its gap and band edges may differ from a random one's by a few tenths of an eV.", "Nothing tests how far the two crystals would react in time, or whether this interface could be grown. Other faces, endings or oxygen contents can give very different values."], "caution": "Some of these results are doubtful; see the notes after them.", "substrate": {"formula": "Mg2Ge", "space_group": "Fm-3m", "lattice_lengths_A": [6.343, 6.343, 6.343], "face": "(110)", "cells_in_the_ending": 1, "outer_planes_before_relaxing": "Mg₂Ge, Mg₂Ge at 2.2 Å", "on_the_relaxed_bare_face": "each element's outermost atom lies at a depth of 0.0 Å for Ge and 0.1 Å for Mg", "hse06_gap_eV": 0.42, "r2scan_rvv10_gap_without_spin_orbit_coupling_eV": 0.39, "spin_orbit_coupling_included": true, "bare_ionisation_energy_eV": 4.12, "bare_electron_affinity_eV": 3.7}, "film": {"formula": "HgCdTe2", "space_group": "P-4m2", "lattice_lengths_A": [4.609, 4.609, 6.555], "face": "(001)", "cells_in_the_ending": 2, "outer_planes_before_relaxing": "Hg, Te₂ at 1.6 Å", "on_the_relaxed_bare_face": "each element's outermost atom lies at a depth of 0.0 Å for Hg, 0.1 Å for Te and 1.8 Å for Cd", "note": "The lattice lengths are the unstrained crystal's, and the bare levels the strained film's.", "hse06_gap_eV": 0.43, "r2scan_rvv10_gap_without_spin_orbit_coupling_eV": 0.29, "spin_orbit_coupling_included": true, "bare_ionisation_energy_eV": 5.09, "bare_electron_affinity_eV": 4.65}, "fit": "4 cells of HgCdTe₂(001) on 3 of Mg₂Ge(110), with [1-10] along [001], in 85.3 Å² and 154 atoms; the film is strained by +3.2% and −2.7% in the plane and −0.3% along its normal", "values": {"valence_offset_eV": -0.83, "conduction_offset_eV": -0.82, "work_of_separation_J_per_m2": 0.73, "shortest_distance_across_A": 2.72, "interface_dipole_eV": 0.14, "alignment": "a broken gap (type III), with the lower conduction edge in HgCdTe₂ and the higher valence edge in Mg₂Ge"}, "standard_errors": {"valence_offset_eV": 0.2, "conduction_offset_eV": 0.2, "interface_dipole_eV": 0.2}, "definitions": {"valence_offset_eV": "The film's valence edge less the substrate's.", "conduction_offset_eV": "The film's conduction edge less the substrate's.", "work_of_separation_J_per_m2": "The energy to part the interface into two relaxed slabs, with the film still strained.", "shortest_distance_across_A": "The shortest distance between an atom of the substrate and one of the film.", "interface_dipole_eV": "How far joining raises the film's levels against the substrate's, from where a common vacuum level puts them.", "standard_errors": "Rough allowances for tied endings, a field in a slab, charge in r²SCAN's bands or a semimetal's gap on the k-mesh. They aren't statistical, and leave out the method's own error."}, "search": ["the learned potential PET-MAD, with D3's dispersion, relaxed 32 placings, and has a work of separation of 0.83 J/m² for this one", "Mg₂Ge ends, before relaxing and in one cell of its face, in Mg₂Ge, Mg₂Ge at 2.2 Å", "HgCdTe₂(001) is made neutral by a partly filled outer plane, and ends, before relaxing and in 2 cells of its face, in Hg, Te₂ at 1.6 Å", "HgCdTe₂'s indices are on its ordered cell's axes, and its (001) is the (100) face of its parent zincblende"], "other_endings": [], "bonding": "shortest distance across 2.72 Å (Te–Ge, the film's atom first); contacts within 1.17 times their covalent radii and 0.7 Å of both atoms' shortest: Te–Ge 2.3 per nm² at 2.72 Å, Hg–Mg 4.7 per nm² at 2.78–2.81 Å, Te–Mg 7.0 per nm² at 2.87–2.97 Å", "structure": {"cell_A": [[0.0, 6.342, 0.0], [-13.454, 0.0, 0.0], [0.0, 0.0, 60.48]], "symbols": "Mg Mg Ge Mg Mg Ge Mg Mg Ge Mg Mg Ge Mg Mg Ge Mg Mg Ge Mg Mg Ge Mg Mg Ge Mg Mg Ge Mg Mg Ge Mg Mg Ge Mg Mg Ge Mg Mg Ge Mg Mg Ge Mg Mg Ge Mg Mg Ge Mg Mg Ge Mg Mg Ge Mg Mg Ge Mg Mg Ge Mg Mg Ge Mg Mg Ge Mg Mg Ge Mg Mg Ge Mg Mg Ge Mg Mg Ge Mg Mg Ge Mg Mg Ge Mg Mg Ge Mg Mg Ge Hg Te Te Cd Cd Te Te Hg Hg Te Te Cd Cd Te Te Hg Hg Te Te Cd Cd Te Te Hg Hg Te Te Cd Cd Te Te Hg Hg Te Te Cd Cd Te Te Hg Hg Te Te Cd Cd Te Te Hg Hg Te Te Cd Cd Te Te Hg Hg Te Te Cd Cd Te Te Hg", "substrate_atoms": 90, "positions_from_the_learned_potential_A": [[-8.97, 4.63, 7.52], [-8.97, 1.71, 7.52], [-6.73, 3.17, 7.42], [-6.73, 1.61, 9.67], [-6.73, 4.73, 9.67], [-8.97, 0.0, 9.64], [-8.97, 4.76, 11.94], [-8.97, 1.59, 11.94], [-6.73, 3.17, 11.94], [-6.73, 1.59, 14.18], [-6.73, 4.76, 14.18], [-8.97, 0.0, 14.18], [-8.97, 4.76, 16.42], [-8.97, 1.59, 16.42], [-6.73, 3.17, 16.42], [-6.73, 1.59, 18.67], [-6.73, 4.76, 18.67], [-8.97, 0.0, 18.67], [-8.97, 4.76, 20.91], [-8.97, 1.59, 20.91], [-6.73, 3.17, 20.91], [-6.72, 1.59, 23.14], [-6.74, 4.77, 23.15], [-8.97, 6.34, 23.05], [-9.02, 4.76, 25.27], [-8.93, 1.56, 25.27], [-6.77, 3.17, 25.36], [-7.19, 1.73, 28.02], [-6.85, 4.91, 27.45], [-8.98, 6.33, 27.33], [-4.48, 4.63, 7.52], [-4.48, 1.71, 7.52], [-2.24, 3.17, 7.42], [-2.24, 1.61, 9.67], [-2.24, 4.73, 9.67], [-4.48, 0.0, 9.64], [-4.48, 4.76, 11.94], [-4.48, 1.59, 11.94], [-2.24, 3.17, 11.94], [-2.24, 1.59, 14.18], [-2.24, 4.76, 14.18], [-4.48, 0.0, 14.18], [-4.48, 4.76, 16.42], [-4.48, 1.59, 16.42], [-2.24, 3.17, 16.42], [-2.24, 1.59, 18.67], [-2.24, 4.76, 18.67], [-4.48, 0.0, 18.67], [-4.48, 4.76, 20.91], [-4.48, 1.59, 20.91], [-2.24, 3.17, 20.91], [-2.26, 1.59, 23.2], [-2.23, 4.75, 23.2], [-4.47, 0.0, 23.19], [-4.53, 4.69, 25.38], [-4.6, 1.62, 25.48], [-2.24, 3.16, 25.48], [-2.23, 1.53, 27.72], [-2.23, 4.78, 27.72], [-4.43, 6.32, 27.6], [-13.45, 4.63, 7.52], [-13.45, 1.71, 7.52], [-11.21, 3.17, 7.42], [-11.21, 1.61, 9.67], [-11.21, 4.73, 9.67], [-13.45, 0.0, 9.64], [0.0, 4.76, 11.94], [0.0, 1.59, 11.94], [-11.21, 3.17, 11.94], [-11.21, 1.59, 14.18], [-11.21, 4.76, 14.18], [0.0, 0.0, 14.18], [0.0, 4.76, 16.42], [0.0, 1.59, 16.42], [-11.21, 3.17, 16.42], [-11.21, 1.59, 18.67], [-11.21, 4.76, 18.67], [0.0, 0.0, 18.67], [0.0, 4.76, 20.91], [0.0, 1.59, 20.91], [-11.21, 3.17, 20.91], [-11.2, 1.57, 23.14], [-11.22, 4.75, 23.13], [-0.01, 6.34, 23.19], [-13.35, 4.7, 25.46], [-13.41, 1.64, 25.39], [-11.18, 3.16, 25.35], [-11.07, 1.47, 27.49], [-10.88, 4.66, 27.95], [-0.02, 6.34, 27.59], [-7.31, 1.57, 53.06], [-2.48, 6.09, 52.95], [-5.41, 3.4, 52.94], [-7.31, 4.74, 51.23], [-3.95, 1.57, 51.27], [-5.63, 6.34, 49.62], [-2.26, 3.14, 49.62], [-7.31, 1.56, 47.98], [-3.94, 4.74, 47.98], [-2.26, 6.32, 46.34], [-5.63, 3.15, 46.34], [-7.31, 4.74, 44.71], [-3.94, 1.56, 44.71], [-5.63, 6.32, 43.08], [-2.26, 3.15, 43.08], [-7.31, 1.56, 41.44], [-3.94, 4.74, 41.44], [-2.26, 6.32, 39.8], [-5.63, 3.15, 39.8], [-7.31, 4.74, 38.17], [-3.94, 1.56, 38.17], [-5.63, 6.32, 36.54], [-2.26, 3.15, 36.54], [-7.31, 1.56, 34.9], [-3.94, 4.74, 34.9], [-2.25, 6.31, 33.27], [-5.69, 3.22, 33.22], [-7.42, 4.67, 31.49], [-3.98, 1.56, 31.8], [-5.69, 0.2, 29.99], [-2.26, 3.15, 30.08], [-5.07, 3.38, 28.9], [-0.58, 1.57, 53.06], [-9.21, 6.09, 52.95], [-12.14, 3.4, 52.94], [-0.59, 4.74, 51.23], [-10.68, 1.57, 51.27], [-12.36, 6.34, 49.62], [-8.99, 3.14, 49.62], [-0.58, 1.56, 47.98], [-10.67, 4.74, 47.98], [-8.99, 6.32, 46.34], [-12.35, 3.15, 46.34], [-0.58, 4.74, 44.71], [-10.67, 1.56, 44.71], [-12.35, 6.32, 43.08], [-8.99, 3.15, 43.08], [-0.58, 1.56, 41.44], [-10.67, 4.74, 41.44], [-8.99, 6.32, 39.8], [-12.35, 3.15, 39.8], [-0.58, 4.74, 38.17], [-10.67, 1.56, 38.17], [-12.35, 6.32, 36.54], [-8.99, 3.15, 36.54], [-0.58, 1.56, 34.9], [-10.67, 4.74, 34.9], [-8.98, 6.32, 33.18], [-12.27, 3.06, 33.23], [-0.52, 4.71, 31.79], [-10.5, 1.64, 31.5], [-12.3, 6.16, 30.02], [-9.03, 3.21, 29.71], [-12.9, 2.94, 28.93]], "relaxed_positions_A": [[-8.97, 4.63, 7.52], [-8.97, 1.71, 7.52], [-6.73, 3.17, 7.42], [-6.73, 1.61, 9.67], [-6.73, 4.73, 9.67], [-8.97, 0.0, 9.64], [-8.97, 4.76, 11.94], [-8.97, 1.59, 11.94], [-6.73, 3.17, 11.94], [-6.73, 1.59, 14.18], [-6.73, 4.76, 14.18], [-8.97, 0.0, 14.18], [-8.97, 4.76, 16.42], [-8.97, 1.59, 16.42], [-6.73, 3.17, 16.42], [-6.73, 1.59, 18.67], [-6.73, 4.76, 18.67], [-8.97, 0.0, 18.67], [-8.97, 4.76, 20.91], [-8.97, 1.59, 20.91], [-6.73, 3.17, 20.91], [-6.72, 1.59, 23.14], [-6.74, 4.77, 23.14], [-8.97, 6.34, 23.05], [-9.02, 4.78, 25.28], [-8.93, 1.55, 25.28], [-6.78, 3.18, 25.37], [-7.19, 1.77, 27.97], [-6.84, 4.96, 27.4], [-8.98, 6.33, 27.39], [-4.48, 4.63, 7.52], [-4.48, 1.71, 7.52], [-2.24, 3.17, 7.42], [-2.24, 1.61, 9.67], [-2.24, 4.73, 9.67], [-4.48, 0.0, 9.64], [-4.48, 4.76, 11.94], [-4.48, 1.59, 11.94], [-2.24, 3.17, 11.94], [-2.24, 1.59, 14.18], [-2.24, 4.76, 14.18], [-4.48, 0.0, 14.18], [-4.48, 4.76, 16.42], [-4.48, 1.59, 16.42], [-2.24, 3.17, 16.42], [-2.24, 1.59, 18.67], [-2.24, 4.76, 18.67], [-4.48, 0.0, 18.67], [-4.48, 4.76, 20.91], [-4.48, 1.59, 20.91], [-2.24, 3.17, 20.91], [-2.26, 1.59, 23.21], [-2.23, 4.75, 23.2], [-4.48, 0.0, 23.21], [-4.52, 4.68, 25.39], [-4.62, 1.62, 25.5], [-2.24, 3.17, 25.5], [-2.23, 1.55, 27.75], [-2.24, 4.77, 27.76], [-4.43, 6.33, 27.64], [-13.45, 4.63, 7.52], [-13.45, 1.71, 7.52], [-11.21, 3.17, 7.42], [-11.21, 1.61, 9.67], [-11.21, 4.73, 9.67], [-13.45, 0.0, 9.64], [0.0, 4.76, 11.94], [0.0, 1.59, 11.94], [-11.21, 3.17, 11.94], [-11.21, 1.59, 14.18], [-11.21, 4.76, 14.18], [0.0, 0.0, 14.18], [0.0, 4.76, 16.42], [0.0, 1.59, 16.42], [-11.21, 3.17, 16.42], [-11.21, 1.59, 18.67], [-11.21, 4.76, 18.67], [0.0, 0.0, 18.67], [0.0, 4.76, 20.91], [0.0, 1.59, 20.91], [-11.21, 3.17, 20.91], [-11.2, 1.57, 23.14], [-11.22, 4.75, 23.13], [-0.01, 6.34, 23.21], [-13.34, 4.7, 25.48], [-13.41, 1.65, 25.4], [-11.17, 3.16, 25.37], [-11.09, 1.42, 27.43], [-10.86, 4.61, 27.91], [-0.03, 6.33, 27.63], [-7.3, 1.58, 53.05], [-2.48, 6.09, 52.94], [-5.41, 3.41, 52.93], [-7.31, 4.75, 51.22], [-3.94, 1.57, 51.26], [-5.62, 6.34, 49.61], [-2.26, 3.14, 49.61], [-7.3, 1.57, 47.97], [-3.94, 4.74, 47.97], [-2.26, 6.32, 46.33], [-5.62, 3.15, 46.33], [-7.3, 4.74, 44.7], [-3.94, 1.57, 44.7], [-5.62, 6.32, 43.07], [-2.26, 3.15, 43.07], [-7.3, 1.57, 41.43], [-3.94, 4.74, 41.43], [-2.26, 6.32, 39.79], [-5.62, 3.15, 39.79], [-7.3, 4.74, 38.16], [-3.94, 1.57, 38.16], [-5.62, 6.32, 36.53], [-2.26, 3.15, 36.53], [-7.3, 1.57, 34.89], [-3.94, 4.74, 34.89], [-2.25, 6.32, 33.3], [-5.69, 3.24, 33.25], [-7.41, 4.69, 31.47], [-3.98, 1.57, 31.8], [-5.71, 0.24, 30.03], [-2.26, 3.15, 30.13], [-5.11, 3.4, 28.93], [-0.58, 1.58, 53.05], [-9.2, 6.09, 52.94], [-12.13, 3.41, 52.93], [-0.58, 4.75, 51.22], [-10.67, 1.57, 51.26], [-12.35, 6.34, 49.61], [-8.98, 3.14, 49.61], [-0.57, 1.57, 47.97], [-10.66, 4.74, 47.97], [-8.98, 6.32, 46.33], [-12.35, 3.15, 46.33], [-0.57, 4.74, 44.7], [-10.66, 1.57, 44.7], [-12.35, 6.32, 43.07], [-8.98, 3.15, 43.07], [-0.57, 1.57, 41.43], [-10.66, 4.74, 41.43], [-8.98, 6.32, 39.79], [-12.35, 3.15, 39.79], [-0.57, 4.74, 38.16], [-10.66, 1.57, 38.16], [-12.35, 6.32, 36.53], [-8.98, 3.15, 36.53], [-0.57, 1.57, 34.89], [-10.66, 4.74, 34.89], [-8.97, 6.32, 33.22], [-12.26, 3.06, 33.25], [-0.52, 4.72, 31.79], [-10.51, 1.62, 31.48], [-12.27, 6.12, 30.06], [-9.01, 3.2, 29.75], [-12.86, 2.93, 28.95]], "largest_force_eV_per_A": 0.012}, "notes_on_the_results": {"known_limit": "Our DFT code often warns that a k-mesh, which is shifted off Γ, lacks the crystal's symmetry. For 107 bulk crystals with that warning, the HSE06 gaps were within 0.1 eV of VASP's. Its effect on the slabs is untested. ", "warnings": ["HgCdTe₂'s bare levels, and so the dipole, are those of its partly filled plane, and may be far from a real surface's. So may the line-up, where the crystals hardly bond.", "In r²SCAN's narrower gaps the two crystals' bands overlap, so charge that passes between them may make the offsets too small.", "The joined cell has rearranged, moving an atom of Hg in HgCdTe₂ by 2.9 Å, and another search could end elsewhere.", "Alone, the slab of HgCdTe₂ has rearranged, moving an atom of Hg by 1.5 Å. Its bare levels are that slab's, and the work is measured against it."]}, "run_times": ["structure search with the learned potential PET-MAD and D3 (154 atoms): 233 s on 16 vCPUs (Intel Xeon).", "r²SCAN+rVV10 potentials and edges of a bulk crystal in our DFT code, 2 runs (3 to 4 atoms): 4 s each on 16 vCPUs (AMD EPYC).", "HSE06 band edges of a bulk crystal in our DFT code, 2 runs (3 to 4 atoms): 8 to 9 s each on 16 vCPUs (AMD EPYC).", "r²SCAN+rVV10 relaxation of a slab in our DFT code, 3 runs (64 to 154 atoms): 123 to 1,704 s each on 16 vCPUs (Intel Xeon).", "r²SCAN+rVV10 single point of a slab in our DFT code, 3 runs (64 to 154 atoms): 65 to 616 s each on 16 vCPUs (Intel Xeon)."]}